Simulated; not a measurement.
{"material": "amorphous Si₁₄Ga₅Te₇₂.₁Se₈.₉", "family": "chalcogenide glasses", "design": {"Ge": 0, "As": 0, "Sb": 0, "Si": 14, "Ga": 5, "chalcogens": {"Te": 89, "Se": 11}}, "nominal_atomic_percent": {"Si": 14, "Ga": 5, "Te": 72.09, "Se": 8.91}, "method": "One small cell of this glass, which a learned potential quenched from the melt. r²SCAN-D3 in the DFT code relaxed the atoms without spin, in a cell whose volume the potential had set, and HSE06 was run on the result. A gap lies between a cell's highest filled and lowest empty levels at Γ. The gap without tail states leaves about four orbitals per hundred atoms out of each band. The formation energy is from the elements' crystals, with no correction. The quench is many orders of magnitude faster than any real melt's, and the glass has no hydrogen or pores, so a deposited film may be denser or lighter. This composition may crystallise or unmix when it is really melted. In tests r²SCAN-D3 lowered the potential's resting cells by 20 to 75 meV/atom, so the potential's structures are approximate.", "check_against_measurements": "None of these values has been checked against measurements.", "atoms_in_the_cell": {"Ga": 4, "Se": 7, "Si": 11, "Te": 57}, "shows_crystalline_order": false, "formation_energy_ev_per_atom": -0.035, "r2scan_gap_ev": 0.689, "r2scan_gap_without_tail_states_ev": 1.073, "hse06_gap_ev": 1.035, "hse06_gap_without_tail_states_ev": 1.44, "relaxation": {"converged": true, "steps": 45, "energy_change_ev": -3.024, "largest_force_left_ev_per_angstrom": 0.043}, "structure_from_the_learned_potential": {"cubic_cell_side_angstrom": 14.124, "positions_angstrom": {"Ga": [[3.514, 10.716, 11.73], [7.109, 9.614, 6.754], [9.475, 10.803, 9.943], [12.18, 3.429, 3.769]], "Se": [[1.205, 7.029, 13.774], [9.929, 4.278, 3.351], [3.4, 6.404, 11.051], [5.052, 9.205, 12.876], [2.272, 5.092, 3.324], [1.429, 2.531, 6.149], [9.007, 7.067, 0.942]], "Si": [[3.555, 3.21, 3.067], [1.385, 7.386, 11.517], [3.622, 2.367, 6.776], [10.501, 8.777, 1.283], [12.61, 11.066, 7.912], [6.503, 9.869, 11.27], [5.637, 9.388, 3.267], [2.999, 5.726, 13.2], [10.679, 5.771, 1.842], [7.351, 7.981, 10.08], [1.43, 4.71, 5.435]], "Te": [[5.742, 7.878, 8.173], [2.025, 11.27, 2.75], [8.438, 1.866, 6.184], [0.462, 12.62, 8.199], [11.858, 11.774, 10.196], [13.443, 3.055, 1.476], [4.769, 1.932, 10.924], [5.287, 3.458, 1.187], [14.115, 12.76, 13.378], [1.888, 12.867, 5.866], [11.828, 4.637, 14.028], [5.317, 10.85, 5.262], [5.13, 11.358, 9.751], [12.154, 2.71, 8.2], [7.286, 5.694, 11.176], [3.439, 8.993, 2.079], [13.14, 11.246, 4.302], [4.923, 6.165, 0.654], [3.228, 12.835, 13.288], [13.683, 6.115, 10.332], [13.117, 5.289, 5.418], [7.949, 4.401, 8.78], [6.862, 0.572, 2.425], [11.357, 13.431, 13.432], [11.748, 1.453, 11.759], [6.48, 7.108, 3.982], [6.975, 10.501, 1.417], [4.114, 14.082, 7.364], [10.667, 4.935, 8.914], [12.52, 13.562, 2.879], [11.668, 9.335, 13.243], [13.857, 10.351, 0.537], [2.11, 1.219, 2.467], [1.118, 8.658, 6.086], [12.268, 1.115, 5.016], [6.429, 0.798, 9.069], [9.528, 10.843, 2.434], [1.273, 9.762, 10.764], [10.244, 0.697, 8.004], [10.926, 11.523, 6.094], [8.228, 11.811, 7.844], [9.267, 1.163, 1.023], [13.03, 8.559, 7.715], [9.771, 8.271, 9.441], [8.658, 8.078, 5.313], [3.914, 3.989, 8.664], [12.144, 7.601, 2.812], [5.589, 0.109, 13.039], [8.18, 13.682, 4.643], [5.236, 3.03, 4.968], [0.396, 3.568, 11.155], [2.524, 6.273, 7.076], [8.119, 2.763, 13.229], [4.013, 13.404, 3.163], [8.31, 11.301, 12.209], [2.335, 3.287, 13.196], [9.05, 1.346, 10.929]]}}, "structure_relaxed_by_dft": {"cubic_cell_side_angstrom": 14.124, "positions_angstrom": {"Ga": [[3.247, 10.43, 11.49], [7.35, 9.392, 6.696], [9.528, 10.546, 10.173], [12.305, 3.354, 3.986]], "Se": [[1.413, 7.267, 13.658], [10.135, 4.353, 3.356], [3.19, 6.438, 10.765], [4.805, 9.148, 12.85], [2.322, 5.165, 3.397], [1.652, 2.429, 6.145], [9.408, 7.031, 0.881]], "Si": [[3.529, 3.3, 3.005], [1.185, 7.386, 11.369], [3.874, 2.22, 6.736], [10.732, 8.85, 1.362], [12.623, 11.33, 8.05], [6.441, 9.714, 11.396], [5.716, 9.182, 3.411], [3.051, 5.857, 12.958], [11.087, 5.895, 1.98], [7.355, 7.792, 10.314], [1.511, 4.658, 5.543]], "Te": [[5.745, 7.951, 8.31], [2.52, 11.726, 2.889], [7.973, 1.511, 6.398], [0.182, 13.147, 8.204], [11.776, 11.741, 10.346], [13.574, 2.763, 1.765], [4.472, 1.484, 11.256], [4.971, 3.51, 0.917], [13.687, 13.392, 13.434], [1.499, 12.391, 5.83], [12.533, 4.806, 0.216], [5.614, 10.769, 5.304], [5.035, 10.708, 9.405], [11.606, 3.019, 8.349], [6.84, 5.398, 11.062], [3.429, 9.153, 2.307], [13.283, 11.383, 4.541], [5.129, 6.183, 0.265], [2.699, 12.365, 13.132], [13.346, 5.922, 10.667], [13.221, 5.237, 5.546], [7.369, 4.418, 8.427], [7.715, 0.828, 2.004], [10.939, 14.081, 13.341], [11.543, 1.963, 11.127], [6.258, 6.85, 4.258], [6.967, 10.064, 1.381], [4.339, 13.84, 7.046], [9.973, 5.088, 7.513], [12.633, 13.624, 2.985], [11.915, 9.301, 13.291], [13.603, 10.95, 0.587], [2.276, 1.169, 2.458], [1.875, 8.694, 6.405], [12.179, 1.086, 5.213], [5.763, 13.857, 9.535], [9.467, 10.911, 2.151], [0.932, 9.713, 10.59], [9.853, 0.758, 8.18], [10.777, 11.481, 6.254], [8.404, 11.471, 7.946], [10.114, 1.985, 1.102], [13.302, 9.043, 7.024], [9.799, 7.984, 9.966], [8.682, 7.727, 5.234], [4.301, 3.551, 8.756], [12.266, 7.832, 3.111], [5.009, 13.786, 13.358], [8.395, 13.75, 4.314], [5.33, 2.87, 4.722], [0.716, 3.621, 10.708], [2.54, 6.157, 7.292], [8.551, 3.54, 13.28], [4.467, 13.747, 3.418], [8.103, 11.361, 12.18], [2.28, 3.427, 13.111], [8.742, 1.799, 11.158]]}}, "run_times": ["a learned potential's quench at 0.5 K/ps in LAMMPS, 4 melts to a run, 4 runs (399 to 401 atoms): 7,049 to 7,253 s each on 4 vCPUs (AMD EPYC).", "a learned potential's quench of 6 small cells in LAMMPS (79 atoms): 246 s on 4 vCPUs (AMD EPYC).", "r²SCAN-D3 relaxation, 6 runs (79 atoms): 183 to 784 s each on 16 vCPUs (AMD EPYC, Intel Xeon).", "r²SCAN-D3 single point, 6 runs (79 atoms): 10 to 19 s each on 16 vCPUs (AMD EPYC).", "HSE06 single point, 6 runs (79 atoms): 27 to 47 s each on 16 vCPUs (AMD EPYC)."]}